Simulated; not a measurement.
{"series": "Wet etching by F⁻, with 3 further water molecules: Si–NHSiH₃, with NH₂ or OH on the centre", "what_changes": "the number of OH groups on the centre", "about": "These values are gathered from the members' own records, and the series may have further members that aren't given here. A pair of members is compared in the methods that have both. The methods disagree on it if two put it in opposite orders, each by more than any stated margin, and it's otherwise too close to tell if one is within that margin. Signs are counted likewise. A percentage is null where the mean size is within the margin. Agreement between methods doesn't show that they're right.", "quantities": [{"quantity": "the free-energy barrier at 25 °C, in kJ/mol, as the largest rise from the separate reactants, their complex or an intermediate", "methods_and_checks": ["Each cluster is a free molecule, whose name gives the bond that breaks after a dash, or as atoms 1 and 2 of its SMILES, and one step's rate isn't a film's etch rate. The functionals' values are def2-TZVPD single points by PySCF 2.15.1, in SMD water unless another continuum is named, on B3LYP-D4's structures, which a learned potential proposed, and with B3LYP-D4's vibrations. Any CCSD(T) is Psi4 1.11's DLPNO, with MP2's correction to the basis limit and ωB97M-V's solvation. The separate reactants are the cluster alone, and the etchant with its waters, each at 1 mol/L but for water, which is pure. Every method's barrier is along the path whose top is the lowest found by ωB97M-V, though it may start from a minimum beside that path, and every method's highest free energy is on that same path, which needn't be the lowest by the other methods. These calculations missed their check against measurements. ωB97M-V's barriers are 13 kJ/mol (17%) off on average for molecules in water, and order 49 of 53 clearly different pairs rightly, but its differences are about as far off as the measured ones are large. Against films' etch rates it's 27 kJ/mol (30%) off for Si, Ge and their compounds, and 44 (54%) too low for metals' oxides. It orders only 24 of 35 clear pairs of films rightly, and wrongly makes nitride faster than silica in dilute HF, and Ge slower than Si in H₂O₂."], "members": [{"member": "Si(NH₂)₃–NHSiH₃", "note": "Associative.", "ωB97M-V": 85.3, "PBE0-D3(BJ)": 85.6, "r²SCAN-D4": 77.5, "LC-ωPBE-D3(BJ)": 93.7, "CCSD(T)": 92.0, "ωB97M-V in C-PCM": 94.1}, {"member": "Si(NH₂)₂(OH)–NHSiH₃", "note": "Associative.", "ωB97M-V": 71.6, "PBE0-D3(BJ)": 68.5, "r²SCAN-D4": 57.9, "LC-ωPBE-D3(BJ)": 76.1, "CCSD(T)": 75.2, "ωB97M-V in C-PCM": 74.9}, {"member": "Si(NH₂)(OH)₂–NHSiH₃", "note": "Associative.", "ωB97M-V": 69.2, "PBE0-D3(BJ)": 65.3, "r²SCAN-D4": 54.2, "LC-ωPBE-D3(BJ)": 72.6, "CCSD(T)": 72.7, "ωB97M-V in C-PCM": 66.7}, {"member": "Si(OH)₃–NHSiH₃", "note": "Associative.", "ωB97M-V": 64.8, "PBE0-D3(BJ)": 60.4, "r²SCAN-D4": 48.3, "LC-ωPBE-D3(BJ)": 68.7, "CCSD(T)": 68.8, "ωB97M-V in C-PCM": 61.1}], "agreement": {"margin": 4.0, "all methods": {"on_each_member's_sign": {"agree": 4, "disagree": 0}, "on_each_pair's_order": {"agree": 4, "disagree": 0, "too_close_to_tell": 2}}, "PBE0-D3(BJ) against ωB97M-V": {"on_each_member's_sign": {"agree": 4, "disagree": 0}, "on_each_pair's_order": {"agree": 5, "disagree": 0, "too_close_to_tell": 1}, "mean_difference": -2.78, "mean_absolute_difference_as_percent_of_the_mean_size": 4.0, "mean_absolute_difference_in_changes_between_members_as_percent_of_their_mean_size": 23.3}, "r²SCAN-D4 against ωB97M-V": {"on_each_member's_sign": {"agree": 4, "disagree": 0}, "on_each_pair's_order": {"agree": 5, "disagree": 0, "too_close_to_tell": 1}, "mean_difference": -13.2, "mean_absolute_difference_as_percent_of_the_mean_size": 18.2, "mean_absolute_difference_in_changes_between_members_as_percent_of_their_mean_size": 42.9}, "LC-ωPBE-D3(BJ) against ωB97M-V": {"on_each_member's_sign": {"agree": 4, "disagree": 0}, "on_each_pair's_order": {"agree": 4, "disagree": 0, "too_close_to_tell": 2}, "mean_difference": 5.05, "mean_absolute_difference_as_percent_of_the_mean_size": 6.9, "mean_absolute_difference_in_changes_between_members_as_percent_of_their_mean_size": 24.4}, "CCSD(T) against ωB97M-V": {"on_each_member's_sign": {"agree": 4, "disagree": 0}, "on_each_pair's_order": {"agree": 4, "disagree": 0, "too_close_to_tell": 2}, "mean_difference": 4.45, "mean_absolute_difference_as_percent_of_the_mean_size": 6.1, "mean_absolute_difference_in_changes_between_members_as_percent_of_their_mean_size": 15.6}, "ωB97M-V in C-PCM against ωB97M-V": {"on_each_member's_sign": {"agree": 4, "disagree": 0}, "on_each_pair's_order": {"agree": 5, "disagree": 0, "too_close_to_tell": 1}, "mean_difference": 1.48, "mean_absolute_difference_as_percent_of_the_mean_size": 6.3, "mean_absolute_difference_in_changes_between_members_as_percent_of_their_mean_size": 67.8}}}, {"quantity": "the path's highest free energy above the separate reactants at 25 °C, in kJ/mol", "methods_and_checks": ["Each cluster is a free molecule, whose name gives the bond that breaks after a dash, or as atoms 1 and 2 of its SMILES, and one step's rate isn't a film's etch rate. The functionals' values are def2-TZVPD single points by PySCF 2.15.1, in SMD water unless another continuum is named, on B3LYP-D4's structures, which a learned potential proposed, and with B3LYP-D4's vibrations. Any CCSD(T) is Psi4 1.11's DLPNO, with MP2's correction to the basis limit and ωB97M-V's solvation. The separate reactants are the cluster alone, and the etchant with its waters, each at 1 mol/L but for water, which is pure. Every method's barrier is along the path whose top is the lowest found by ωB97M-V, though it may start from a minimum beside that path, and every method's highest free energy is on that same path, which needn't be the lowest by the other methods. These calculations missed their check against measurements. ωB97M-V's barriers are 13 kJ/mol (17%) off on average for molecules in water, and order 49 of 53 clearly different pairs rightly, but its differences are about as far off as the measured ones are large. Against films' etch rates it's 27 kJ/mol (30%) off for Si, Ge and their compounds, and 44 (54%) too low for metals' oxides. It orders only 24 of 35 clear pairs of films rightly, and wrongly makes nitride faster than silica in dilute HF, and Ge slower than Si in H₂O₂."], "members": [{"member": "Si(NH₂)₃–NHSiH₃", "ωB97M-V": 85.3, "PBE0-D3(BJ)": 85.6, "r²SCAN-D4": 77.5, "LC-ωPBE-D3(BJ)": 93.7, "CCSD(T)": 92.0, "ωB97M-V in C-PCM": 94.1}, {"member": "Si(NH₂)₂(OH)–NHSiH₃", "ωB97M-V": 71.6, "PBE0-D3(BJ)": 68.5, "r²SCAN-D4": 57.9, "LC-ωPBE-D3(BJ)": 76.1, "CCSD(T)": 75.2, "ωB97M-V in C-PCM": 74.9}, {"member": "Si(NH₂)(OH)₂–NHSiH₃", "ωB97M-V": 69.2, "PBE0-D3(BJ)": 65.3, "r²SCAN-D4": 54.2, "LC-ωPBE-D3(BJ)": 72.6, "CCSD(T)": 72.7, "ωB97M-V in C-PCM": 66.7}, {"member": "Si(OH)₃–NHSiH₃", "ωB97M-V": 64.8, "PBE0-D3(BJ)": 60.4, "r²SCAN-D4": 48.3, "LC-ωPBE-D3(BJ)": 68.7, "CCSD(T)": 68.8, "ωB97M-V in C-PCM": 61.1}], "agreement": {"margin": 4.0, "all methods": {"on_each_member's_sign": {"agree": 4, "disagree": 0}, "on_each_pair's_order": {"agree": 4, "disagree": 0, "too_close_to_tell": 2}}, "PBE0-D3(BJ) against ωB97M-V": {"on_each_member's_sign": {"agree": 4, "disagree": 0}, "on_each_pair's_order": {"agree": 5, "disagree": 0, "too_close_to_tell": 1}, "mean_difference": -2.78, "mean_absolute_difference_as_percent_of_the_mean_size": 4.0, "mean_absolute_difference_in_changes_between_members_as_percent_of_their_mean_size": 23.3}, "r²SCAN-D4 against ωB97M-V": {"on_each_member's_sign": {"agree": 4, "disagree": 0}, "on_each_pair's_order": {"agree": 5, "disagree": 0, "too_close_to_tell": 1}, "mean_difference": -13.2, "mean_absolute_difference_as_percent_of_the_mean_size": 18.2, "mean_absolute_difference_in_changes_between_members_as_percent_of_their_mean_size": 42.9}, "LC-ωPBE-D3(BJ) against ωB97M-V": {"on_each_member's_sign": {"agree": 4, "disagree": 0}, "on_each_pair's_order": {"agree": 4, "disagree": 0, "too_close_to_tell": 2}, "mean_difference": 5.05, "mean_absolute_difference_as_percent_of_the_mean_size": 6.9, "mean_absolute_difference_in_changes_between_members_as_percent_of_their_mean_size": 24.4}, "CCSD(T) against ωB97M-V": {"on_each_member's_sign": {"agree": 4, "disagree": 0}, "on_each_pair's_order": {"agree": 4, "disagree": 0, "too_close_to_tell": 2}, "mean_difference": 4.45, "mean_absolute_difference_as_percent_of_the_mean_size": 6.1, "mean_absolute_difference_in_changes_between_members_as_percent_of_their_mean_size": 15.6}, "ωB97M-V in C-PCM against ωB97M-V": {"on_each_member's_sign": {"agree": 4, "disagree": 0}, "on_each_pair's_order": {"agree": 5, "disagree": 0, "too_close_to_tell": 1}, "mean_difference": 1.48, "mean_absolute_difference_as_percent_of_the_mean_size": 6.3, "mean_absolute_difference_in_changes_between_members_as_percent_of_their_mean_size": 67.8}}}]}